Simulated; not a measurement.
{"material": "Cc Ga₂Se₃(010) on Fm-3m CaF₂(110)", "family": "junctions of semiconductors and insulators", "design": {"substrate": "CaF2", "film": "Ga2Se3", "fit": 1}, "method": "One abrupt interface between two stoichiometric slabs in vacuum, at 0 K, with the film strained to the substrate. Indices are on the axes of each space group's standard setting. Each crystal was relaxed beforehand in r²SCAN+rVV10 in VASP. The learned potential PET-MAD ranked its faces and endings, and with D3 chose the arrangement, and but for magnetic metals and some other magnets set the film's thinning and inner displacements and each slab's far face, which DFT holds as they are. r²SCAN+rVV10 in our DFT code (PAW, 480 eV, dipole correction) relaxed up to 6 Å on each side of the interface, and the same atoms of each slab alone, for up to three pairs of endings. The values are those of the pair with the highest work of separation less the cost of its two cuts, which is the potential's less what the bare slabs gain in DFT. Band edges are those of the unstrained bulk crystals in HSE06, plus any spin–orbit shift from r²SCAN in VASP, lined up by the atoms' potentials in each slab's middle, and followed to the interface along any field there.", "check_against_measurements": {"summary": "The valence offsets were compared with published measurements on 103 pairs, whatever face was measured, and the conduction offsets on 40, many of them derived from measured gaps. They were 0.91 and 0.93 eV off (root mean square). Half of the valence offsets were within 0.38 eV, but 19 missed by over 1 eV, and the worst by 3.9 eV. Sorted afterwards, those with a face that is said to be made neutral by a partly filled plane, or with a warning of a field, did no better than predicting no change, and those with a gap of over 6 eV were about 1.2 eV off. The work and the dipole are unchecked. About a fifth of the library was added after this comparison: most of its magnets, ordered alloys and semimetals, every crystal of over 24 atoms, and those with Pr, Nd or a noble gas.", "properties": {"valence offset": {"bar": "missed, with a mean error in a change of 0.92 eV, against a bar of 0.35 and 1.76 for predicting no change", "least_change_taken_as_resolved": "0.95 eV"}, "conduction offset": {"bar": "missed, with a mean error in a change of 0.70 eV, against a bar of 0.35 and 1.42 for predicting no change", "least_change_taken_as_resolved": "0.95 eV"}}}, "known_limit": "Our DFT code often warns that a k-mesh, which is shifted off Γ, lacks the crystal's symmetry. For 107 bulk crystals with that warning, the HSE06 gaps were within 0.1 eV of VASP's. Its effect on the slabs is untested.", "warnings": ["Nothing tests how far the two crystals would react in time, or whether this interface could be grown. Other faces, endings or oxygen contents can give very different values."], "substrate": {"formula": "CaF2", "space_group": "Fm-3m", "lattice_lengths_A": [5.427, 5.427, 5.427], "face": "(110)", "cells_in_the_ending": 1, "outer_planes_before_relaxing": "CaF₂, CaF₂ at 1.9 Å", "on_the_relaxed_bare_face": "each element's outermost atom lies at a depth of 0.0 Å for F and 0.2 Å for Ca", "hse06_gap_eV": 9.49, "r2scan_rvv10_gap_without_spin_orbit_coupling_eV": 7.94, "spin_orbit_coupling_included": false, "bare_ionisation_energy_eV": 8.78, "bare_electron_affinity_eV": -0.71}, "film": {"formula": "Ga2Se3", "space_group": "Cc", "lattice_lengths_A": [6.68, 11.665, 6.658], "face": "(010)", "cells_in_the_ending": 1, "outer_planes_before_relaxing": "GaSe₂, Ga₂Se₂ at 2.0 Å", "on_the_relaxed_bare_face": "each element's outermost atom lies at a depth of 0.0 Å for Se and 0.6 Å for Ga", "note": "The lattice lengths are the unstrained crystal's, and the bare levels the strained film's.", "hse06_gap_eV": 2.06, "r2scan_rvv10_gap_without_spin_orbit_coupling_eV": 1.6, "spin_orbit_coupling_included": true, "bare_ionisation_energy_eV": 5.79, "bare_electron_affinity_eV": 3.73}, "fit": "1 cell of Ga₂Se₃(010) on 2 of CaF₂(110), with [100] along [1-1-2], in 41.6 Å² and 100 atoms; the film is strained by +0.2% and −1.3% in the plane and +0.3% along its normal", "values": {"valence_offset_eV": 4.94, "conduction_offset_eV": -2.5, "work_of_separation_J_per_m2": 0.78, "shortest_distance_across_A": 1.9, "interface_dipole_eV": 1.94, "alignment": "straddling (type I), with the lower conduction edge in Ga₂Se₃ and the higher valence edge in Ga₂Se₃"}, "standard_errors": {}, "definitions": {"valence_offset_eV": "The film's valence edge less the substrate's.", "conduction_offset_eV": "The film's conduction edge less the substrate's.", "work_of_separation_J_per_m2": "The energy to part the interface into two relaxed slabs, with the film still strained.", "shortest_distance_across_A": "The shortest distance between an atom of the substrate and one of the film.", "interface_dipole_eV": "How far joining raises the film's levels against the substrate's, from where a common vacuum level puts them."}, "search": ["the learned potential PET-MAD, with D3's dispersion, relaxed 32 placings, and has a work of separation of 0.86 J/m² for this one", "CaF₂ ends, before relaxing and in one cell of its face, in CaF₂, CaF₂ at 1.9 Å", "Ga₂Se₃ ends, before relaxing and in one cell of its face, in GaSe₂, Ga₂Se₂ at 2.0 Å"], "other_endings": [], "bonding": "shortest distance across 1.90 Å (Ga–F, the film's atom first); contacts within 1.17 times their covalent radii and 0.7 Å of both atoms' shortest: Ga–F 2.4 per nm² at 1.90 Å, Se–Ca 4.8 per nm² at 3.03–3.08 Å", "structure": {"cell_A": [[3.837, 5.427, 0.0], [-3.837, 5.427, 0.0], [0.0, 0.0, 56.0]], "symbols": "Ca F F Ca F F Ca F F Ca F F Ca F F Ca F F Ca F F Ca F F Ca F F Ca F F Ca F F Ca F F Ca F F Ca F F Ca F F Ca F F Ca F F Ca F F Ca F F Ca F F Se Se Ga Se Ga Ga Se Ga Se Se Se Se Ga Se Ga Ga Se Ga Se Se Se Se Ga Se Ga Ga Se Ga Se Se Se Se Ga Se Ga Ga Se Ga Se Se", "substrate_atoms": 60, "positions_from_the_learned_potential_A": [[-1.92, 8.14, 7.56], [0.0, 4.0, 7.38], [0.0, 1.43, 7.37], [-3.84, 5.43, 9.23], [-1.92, 6.78, 9.33], [1.92, 4.08, 9.33], [-1.92, 8.14, 11.25], [0.0, 4.07, 11.22], [0.0, 1.35, 11.22], [0.0, 0.0, 13.15], [-1.92, 6.78, 13.15], [1.92, 4.07, 13.15], [-1.92, 8.14, 15.06], [-0.0, 4.07, 15.06], [0.0, 1.36, 15.06], [0.0, 0.0, 16.98], [-1.92, 6.78, 16.98], [1.92, 4.07, 16.98], [1.92, 2.71, 18.9], [0.0, 4.07, 18.9], [-0.0, 1.36, 18.9], [3.82, 5.42, 20.8], [-1.92, 6.78, 20.93], [1.92, 4.06, 20.84], [-1.92, 8.12, 22.83], [-0.03, 4.04, 22.68], [-0.13, 1.32, 22.88], [0.08, 10.73, 24.62], [-1.92, 6.66, 24.68], [1.92, 4.3, 24.42], [-1.92, 2.71, 7.56], [0.0, 9.43, 7.38], [0.0, 6.85, 7.37], [0.0, 5.43, 9.23], [1.92, 6.78, 9.33], [-1.92, 4.08, 9.33], [-1.92, 2.71, 11.25], [0.0, 9.5, 11.22], [0.0, 6.78, 11.22], [-0.0, 5.43, 13.15], [1.92, 6.78, 13.15], [-1.92, 4.07, 13.15], [-1.92, 2.71, 15.06], [-0.0, 9.5, 15.06], [0.0, 6.78, 15.06], [0.0, 5.43, 16.98], [1.92, 6.78, 16.98], [-1.92, 4.07, 16.98], [1.92, 8.14, 18.9], [0.0, 9.5, 18.9], [-0.0, 6.78, 18.9], [0.02, 5.42, 20.8], [1.92, 6.79, 20.81], [-1.92, 4.09, 20.78], [-1.92, 2.76, 22.65], [0.03, 9.46, 22.68], [0.13, 6.75, 22.88], [-0.08, 5.3, 24.63], [1.93, 6.63, 25.61], [-1.91, 3.95, 24.58], [1.81, 6.2, 48.63], [-1.81, 6.12, 48.47], [-0.05, 10.64, 48.01], [-0.03, 3.51, 46.65], [-1.94, 7.47, 46.53], [1.89, 7.37, 46.56], [-0.01, 8.92, 46.34], [0.12, 4.86, 44.61], [2.05, 6.18, 44.54], [-2.02, 6.07, 44.52], [-0.1, 3.36, 42.68], [0.15, 8.87, 42.65], [-1.81, 7.59, 42.61], [1.9, 6.24, 40.79], [-0.02, 10.15, 40.71], [-0.02, 4.73, 40.65], [-1.94, 6.24, 40.56], [2.03, 7.59, 38.74], [0.15, 3.44, 38.7], [-0.1, 8.79, 38.68], [1.82, 6.08, 36.83], [-1.77, 6.15, 36.8], [0.11, 10.3, 36.76], [-0.02, 3.53, 34.94], [-1.94, 7.44, 34.86], [1.9, 7.44, 34.8], [-0.02, 8.95, 34.71], [0.12, 4.87, 32.89], [2.06, 6.16, 32.85], [-2.02, 6.07, 32.83], [-0.11, 3.36, 30.98], [0.11, 8.89, 31.03], [-1.8, 7.58, 30.89], [1.93, 6.27, 29.09], [-0.04, 10.1, 29.02], [0.01, 4.79, 28.99], [-1.95, 6.21, 28.86], [1.91, 7.78, 27.11], [0.16, 3.43, 27.07], [-0.17, 8.85, 27.01]], "relaxed_positions_A": [[-1.92, 8.14, 7.56], [0.0, 4.0, 7.38], [0.0, 1.43, 7.37], [-3.84, 5.43, 9.23], [-1.92, 6.78, 9.33], [1.92, 4.08, 9.33], [-1.92, 8.14, 11.25], [0.0, 4.07, 11.22], [0.0, 1.35, 11.22], [0.0, 0.0, 13.15], [-1.92, 6.78, 13.15], [1.92, 4.07, 13.15], [-1.92, 8.14, 15.06], [0.0, 4.07, 15.06], [0.0, 1.36, 15.06], [0.0, 0.0, 16.98], [-1.92, 6.78, 16.98], [1.92, 4.07, 16.98], [1.92, 2.71, 18.9], [0.0, 4.07, 18.9], [0.0, 1.36, 18.9], [3.82, 5.42, 20.82], [-1.92, 6.78, 20.89], [1.92, 4.06, 20.81], [-1.92, 8.12, 22.81], [-0.03, 4.02, 22.65], [-0.13, 1.31, 22.83], [0.08, 10.74, 24.61], [-1.92, 6.66, 24.6], [1.91, 4.34, 24.34], [-1.92, 2.71, 7.56], [0.0, 9.43, 7.38], [0.0, 6.85, 7.37], [0.0, 5.43, 9.23], [1.92, 6.78, 9.33], [-1.92, 4.08, 9.33], [-1.92, 2.71, 11.25], [0.0, 9.5, 11.22], [0.0, 6.78, 11.22], [0.0, 5.43, 13.15], [1.92, 6.78, 13.15], [-1.92, 4.07, 13.15], [-1.92, 2.71, 15.06], [0.0, 9.5, 15.06], [0.0, 6.78, 15.06], [0.0, 5.43, 16.98], [1.92, 6.78, 16.98], [-1.92, 4.07, 16.98], [1.92, 8.14, 18.9], [0.0, 9.5, 18.9], [0.0, 6.78, 18.9], [0.02, 5.42, 20.82], [1.92, 6.79, 20.79], [-1.92, 4.09, 20.77], [-1.92, 2.74, 22.65], [0.03, 9.45, 22.65], [0.13, 6.74, 22.84], [-0.07, 5.31, 24.62], [1.94, 6.66, 25.53], [-1.91, 3.98, 24.52], [1.8, 6.19, 48.61], [-1.81, 6.11, 48.45], [-0.06, 10.63, 48.0], [-0.04, 3.49, 46.63], [-1.95, 7.45, 46.51], [1.88, 7.36, 46.54], [-0.02, 8.91, 46.32], [0.11, 4.85, 44.59], [2.04, 6.16, 44.52], [-2.03, 6.05, 44.5], [-0.11, 3.35, 42.66], [0.14, 8.85, 42.64], [-1.81, 7.57, 42.6], [1.89, 6.23, 40.77], [-0.03, 10.14, 40.69], [-0.03, 4.72, 40.63], [-1.95, 6.22, 40.55], [2.02, 7.57, 38.72], [0.14, 3.43, 38.68], [-0.11, 8.77, 38.66], [1.81, 6.06, 36.81], [-1.78, 6.14, 36.79], [0.1, 10.29, 36.75], [-0.02, 3.51, 34.92], [-1.95, 7.43, 34.84], [1.89, 7.43, 34.78], [-0.03, 8.94, 34.7], [0.11, 4.86, 32.87], [2.06, 6.14, 32.83], [-2.03, 6.06, 32.81], [-0.11, 3.35, 30.95], [0.12, 8.87, 30.99], [-1.8, 7.57, 30.89], [1.93, 6.25, 29.04], [-0.04, 10.08, 28.99], [0.01, 4.77, 28.97], [-1.95, 6.2, 28.85], [1.91, 7.76, 27.07], [0.16, 3.42, 27.03], [-0.17, 8.84, 26.96]], "largest_force_eV_per_A": 0.047}, "run_times": ["structure search with the learned potential PET-MAD and D3 (100 atoms): 185 s on 16 vCPUs (AMD EPYC).", "r²SCAN+rVV10 potentials and edges of a bulk crystal in our DFT code, 2 runs (3 to 10 atoms): 9 to 39 s each on 16 vCPUs (AMD EPYC, Intel Xeon).", "HSE06 band edges of a bulk crystal in our DFT code, 2 runs (3 to 10 atoms): 5 to 19 s each on 16 vCPUs (AMD EPYC, Intel Xeon).", "r²SCAN+rVV10 relaxation of a slab in our DFT code, 3 runs (40 to 100 atoms): 47 to 873 s each on 16 vCPUs (AMD EPYC, Intel Xeon).", "r²SCAN+rVV10 single point of a slab in our DFT code, 3 runs (40 to 100 atoms): 47 to 176 s each on 16 vCPUs (AMD EPYC, Intel Xeon)."]}